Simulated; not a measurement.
{"formula": "La3PtIn11", "space_group": "P4/mmm", "property": "Bader charges", "method": {"name": "r²SCAN, with Bader's analysis of the density", "program": "our DFT code", "known_error": "In our tests on over 100 crystals, our DFT code's and VASP's mean charges of an element differed by 0.01 e in the median, and by about 0.3 e at most, in perchlorates, where our DFT code's match a calculation with all the electrons."}, "notes": ["Sites are numbered by element in the order of the structure's list, and are given only where an element's atoms differ by 0.05 e or more.", "A Bader charge is not an oxidation state: in a salt it's usually smaller, and in an alloy it also counts how the atoms share the space.", "Our own script averages the atoms' charges, and gives any maximum of the density on a bond between two like atoms of a non-metal or metalloid to those atoms.", "Electrons between the atoms, as in an electride, count as an atom's unless the density has a maximum there.", "The values leave out spin–orbit coupling."], "structure": {"cell": {"a": 4.766, "c": 17.108}, "sites": [["La", "1a", 0, 0, 0], ["La", "2g", 0, 0, 0.2782], ["Pt", "1b", 0, 0, 0.5], ["In", "1c", 0.5, 0.5, 0], ["In", "2h", 0.5, 0.5, 0.2798], ["In", "4i", 0, 0.5, 0.1382], ["In", "4i", 0, 0.5, 0.4126]], "relaxed_in": "r²SCAN", "starting_structure": "a guess, made by putting other elements into another crystal's structure, and relaxing or resizing it with learned potentials"}, "values": {"mean_charges_e": {"La": 1.23, "Pt": -1.33, "In": -0.22}, "charges_of_unlike_sites_e": {"In1": -0.42, "In2": -0.4, "In3": -0.4, "In4": 0.12}, "mean_basin_volumes_Å3": {"La": 23.5, "Pt": 25.5, "In": 26.6}}, "ground_state": {"method": "r²SCAN", "program": "our DFT code", "energy_above_hull_meV_per_atom": 2, "magnetic_order": "none"}, "run_times": {"this_property": ["Our DFT code, r²SCAN single point with Bader charges (15 atoms, 256 k-points): 55 s on 4 vCPUs (AMD EPYC)."]}}